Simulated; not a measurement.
{"material": "I-4 Cu₂ZnSnS₄(100) on Fm-3m BaO(100)", "family": "junctions of semiconductors and insulators", "design": {"substrate": "BaO", "film": "Cu2ZnSnS4", "fit": 1}, "method": "One abrupt interface between two stoichiometric slabs in vacuum, at 0 K, with the film strained to the substrate. Indices are on the axes of each space group's standard setting. Each crystal was relaxed beforehand in r²SCAN+rVV10 in VASP. The learned potential PET-MAD ranked its faces and endings, and with D3 chose the arrangement, and but for magnetic metals and some other magnets set the film's thinning and inner displacements and each slab's far face, which DFT holds as they are. r²SCAN+rVV10 in our DFT code (PAW, 480 eV, dipole correction) relaxed up to 6 Å on each side of the interface, and the same atoms of each slab alone, for up to three pairs of endings. The values are those of the pair with the highest work of separation less the cost of its two cuts, which is the potential's less what the bare slabs gain in DFT. Band edges are those of the unstrained bulk crystals in HSE06, plus any spin–orbit shift from r²SCAN in VASP, lined up by the atoms' potentials in each slab's middle, and followed to the interface along any field there.", "check_against_measurements": {"summary": "The valence offsets were compared with published measurements on 103 pairs, whatever face was measured, and the conduction offsets on 40, many of them derived from measured gaps. They were 0.91 and 0.93 eV off (root mean square). Half of the valence offsets were within 0.38 eV, but 19 missed by over 1 eV, and the worst by 3.9 eV. Sorted afterwards, those with a face that is said to be made neutral by a partly filled plane, or with a warning of a field, did no better than predicting no change, and those with a gap of over 6 eV were about 1.2 eV off. The work and the dipole are unchecked. About a fifth of the library was added after this comparison: most of its magnets, ordered alloys and semimetals, every crystal of over 24 atoms, and those with Pr, Nd or a noble gas.", "properties": {"valence offset": {"bar": "missed, with a mean error in a change of 0.92 eV, against a bar of 0.35 and 1.76 for predicting no change", "least_change_taken_as_resolved": "0.95 eV"}, "conduction offset": {"bar": "missed, with a mean error in a change of 0.70 eV, against a bar of 0.35 and 1.42 for predicting no change", "least_change_taken_as_resolved": "0.95 eV"}}}, "warnings": ["Nothing tests how far the two crystals would react in time, or whether this interface could be grown. Other faces, endings or oxygen contents can give very different values."], "caution": "Some of these results are doubtful; see the notes after them.", "substrate": {"formula": "BaO", "space_group": "Fm-3m", "lattice_lengths_A": [5.516, 5.516, 5.516], "face": "(100)", "cells_in_the_ending": 1, "outer_planes_before_relaxing": "BaO, BaO at 2.8 Å", "on_the_relaxed_bare_face": "each element's outermost atom lies at a depth of 0.0 Å for Ba and 0.1 Å for O", "hse06_gap_eV": 3.23, "r2scan_rvv10_gap_without_spin_orbit_coupling_eV": 2.27, "spin_orbit_coupling_included": true, "bare_ionisation_energy_eV": 4.07, "bare_electron_affinity_eV": 0.84}, "film": {"formula": "Cu2ZnSnS4", "space_group": "I-4", "lattice_lengths_A": [5.396, 5.396, 10.769], "face": "(100)", "cells_in_the_ending": 1, "outer_planes_before_relaxing": "S₂, Cu₂ZnSn at 1.4 Å, S₄ at 2.8 Å (the cut goes through a plane of S₄, and leaves it partly filled, with S₂)", "on_the_relaxed_bare_face": "each element's outermost atom lies at a depth of 0.0 Å for S, 1.0 Å for Sn, 1.3 Å for Zn and 1.6 Å for Cu", "note": "The lattice lengths are the unstrained crystal's, and the bare levels the strained film's.", "hse06_gap_eV": 1.33, "r2scan_rvv10_gap_without_spin_orbit_coupling_eV": 0.49, "spin_orbit_coupling_included": true, "bare_ionisation_energy_eV": 5.66, "bare_electron_affinity_eV": 4.33}, "fit": "1 cell of Cu₂ZnSnS₄(100) on 4 of BaO(100), with [010] along [001], in 60.9 Å² and 128 atoms; the film is strained by +2.5% and +2.2% in the plane and −3.2% along its normal", "values": {"valence_offset_eV": 0.43, "conduction_offset_eV": -1.47, "work_of_separation_J_per_m2": 0.64, "shortest_distance_across_A": 1.71, "interface_dipole_eV": 2.02, "alignment": "straddling (type I), with the lower conduction edge in Cu₂ZnSnS₄ and the higher valence edge in Cu₂ZnSnS₄"}, "standard_errors": {}, "definitions": {"valence_offset_eV": "The film's valence edge less the substrate's.", "conduction_offset_eV": "The film's conduction edge less the substrate's.", "work_of_separation_J_per_m2": "The energy to part the interface into two relaxed slabs, with the film still strained.", "shortest_distance_across_A": "The shortest distance between an atom of the substrate and one of the film.", "interface_dipole_eV": "How far joining raises the film's levels against the substrate's, from where a common vacuum level puts them."}, "search": ["the learned potential PET-MAD, with D3's dispersion, relaxed 32 placings of 2 pairs of endings, and has a work of separation of 0.74 J/m² for this one", "BaO ends, before relaxing and in one cell of its face, in BaO, BaO at 2.8 Å", "Cu₂ZnSnS₄ ends, before relaxing and in one cell of its face, in S₂, Cu₂ZnSn at 1.4 Å, S₄ at 2.8 Å (the cut goes through a plane of S₄, and leaves it partly filled, with S₂)"], "other_endings": ["in the same DFT with Cu₂ZnSnS₄ ending in another arrangement of the same planes, which ranks 0.23 J/m² behind: valence offset −0.78 eV, conduction offset −2.68 eV, dipole +1.66 eV and work of separation 0.33 J/m², with a bare ionisation energy of 6.51 eV for Cu₂ZnSnS₄ and S–O nearest across (its joined cell's furthest atom, of Cu, moved 0.78 Å; less sure, for a field in a slab and charge in r²SCAN's own bands)"], "bonding": "shortest distance across 1.71 Å (S–O, the film's atom first); contacts within 1.17 times their covalent radii and 0.7 Å of both atoms' shortest: S–O 1.6 per nm² at 1.71 Å, S–Ba 3.3 per nm² at 3.17–3.26 Å", "structure": {"cell_A": [[3.901, 3.901, 0.0], [-7.801, 7.801, 0.0], [0.0, 0.0, 56.0]], "symbols": "Ba O Ba O Ba O Ba O Ba O Ba O Ba O Ba O Ba O Ba O Ba O Ba O Ba O Ba O Ba O Ba O Ba O Ba O Ba O Ba O Ba O Ba O Ba O Ba O Ba O Ba O Ba O Ba O S S Cu Cu Zn Sn S S S S Cu Cu Zn Sn S S S S Cu Cu Zn Sn S S S S Cu Cu Zn Sn S S S S Cu Cu Zn Sn S S S S Cu Cu Zn Sn S S S S Cu Cu Zn Sn S S S S Cu Cu Zn Sn S S S S Cu Cu Zn Sn S S", "substrate_atoms": 56, "positions_from_the_learned_potential_A": [[-3.9, 7.8, 6.88], [-1.96, 5.84, 7.02], [-1.95, 5.85, 9.61], [-3.91, 7.81, 9.55], [-3.9, 7.8, 12.39], [-1.95, 5.85, 12.39], [-1.95, 5.85, 15.15], [-3.9, 7.8, 15.15], [-3.9, 7.8, 17.91], [-1.95, 5.85, 17.91], [-1.92, 5.81, 20.65], [-3.95, 7.79, 20.67], [0.01, 7.75, 23.41], [-1.91, 5.82, 23.24], [-3.9, 11.7, 6.88], [-1.96, 9.74, 7.02], [-5.85, 5.85, 9.61], [3.89, 3.9, 9.55], [0.0, 0.0, 12.39], [-1.95, 9.75, 12.39], [-5.85, 5.85, 15.15], [0.0, 0.0, 15.15], [0.0, 0.0, 17.91], [-1.95, 9.75, 17.91], [-5.85, 5.85, 20.63], [-0.01, 0.05, 20.7], [-3.77, 7.71, 23.41], [-2.29, 9.75, 23.06], [-0.0, 3.9, 6.88], [-5.86, 9.74, 7.02], [1.95, 1.95, 9.61], [-0.01, 3.9, 9.55], [-0.0, 3.9, 12.39], [1.95, 1.95, 12.39], [1.95, 1.95, 15.15], [-0.0, 3.9, 15.15], [0.0, 3.9, 17.91], [1.95, 1.95, 17.91], [1.97, 1.98, 20.69], [0.05, 3.87, 20.73], [-7.72, 7.79, 23.55], [1.87, 2.03, 23.44], [-0.0, 7.8, 6.88], [1.95, 5.84, 7.02], [-1.95, 1.95, 9.61], [-0.01, 7.81, 9.55], [-3.9, 3.9, 12.39], [1.95, 5.85, 12.39], [-1.95, 1.95, 15.15], [-3.9, 3.9, 15.15], [-3.9, 3.9, 17.91], [1.95, 5.85, 17.91], [-1.92, 1.94, 20.76], [-3.89, 3.9, 20.69], [-0.1, 4.02, 23.71], [-1.99, 2.04, 23.35], [-4.25, 7.68, 49.03], [-6.38, 7.57, 49.12], [0.52, 5.77, 46.91], [0.68, 1.05, 47.49], [-3.29, 9.6, 47.74], [-3.63, 5.27, 48.13], [-1.25, 1.83, 46.59], [-5.27, 9.61, 46.46], [-1.57, 5.75, 46.5], [-5.35, 5.62, 46.33], [-5.32, 7.64, 45.22], [-1.42, 7.6, 45.11], [-1.4, 3.83, 45.22], [2.5, 3.76, 45.06], [-3.38, 7.7, 43.92], [-3.35, 3.65, 43.89], [-7.14, 7.69, 43.77], [0.45, 3.77, 43.74], [0.53, 5.71, 42.53], [0.54, 1.8, 42.53], [-3.35, 9.6, 42.53], [-3.36, 5.7, 42.54], [-1.41, 1.86, 41.31], [-5.33, 9.51, 41.27], [-1.33, 5.72, 41.18], [-5.37, 5.71, 41.14], [-5.32, 7.66, 39.92], [-1.41, 7.65, 39.92], [-1.4, 3.74, 39.92], [2.49, 3.75, 39.93], [-3.36, 7.71, 38.7], [-3.38, 3.66, 38.66], [-7.18, 7.67, 38.57], [0.48, 3.76, 38.53], [0.53, 5.71, 37.31], [0.54, 1.8, 37.31], [-3.35, 9.6, 37.31], [-3.36, 5.7, 37.32], [-1.41, 1.86, 36.09], [-5.33, 9.51, 36.05], [-1.33, 5.72, 35.96], [-5.37, 5.71, 35.92], [-5.32, 7.66, 34.7], [-1.41, 7.65, 34.7], [-1.4, 3.74, 34.7], [2.49, 3.75, 34.71], [-3.36, 7.71, 33.48], [-3.38, 3.66, 33.44], [-7.18, 7.67, 33.35], [0.48, 3.76, 33.31], [0.53, 5.71, 32.09], [0.54, 1.8, 32.09], [-3.35, 9.6, 32.09], [-3.36, 5.7, 32.1], [-1.41, 1.79, 30.89], [-5.35, 9.53, 30.81], [-1.32, 5.7, 30.75], [-5.37, 5.75, 30.7], [-5.41, 7.66, 29.41], [-1.39, 7.67, 29.51], [-1.42, 3.68, 29.54], [2.48, 3.73, 29.42], [-3.38, 7.74, 28.34], [-3.34, 3.74, 28.29], [-7.22, 7.74, 27.98], [0.42, 3.69, 28.01], [-0.16, 5.75, 27.43], [0.77, 1.81, 26.75], [-2.51, 9.55, 27.34], [-2.7, 5.78, 26.9], [-5.58, 9.75, 25.12], [-4.86, 5.73, 25.75]], "relaxed_positions_A": [[-3.9, 7.8, 6.88], [-1.96, 5.84, 7.02], [-1.95, 5.85, 9.61], [-3.91, 7.81, 9.55], [-3.9, 7.8, 12.39], [-1.95, 5.85, 12.39], [-1.95, 5.85, 15.15], [-3.9, 7.8, 15.15], [-3.9, 7.8, 17.91], [-1.95, 5.85, 17.91], [-1.95, 5.84, 20.64], [-3.95, 7.79, 20.7], [-0.0, 7.77, 23.38], [-1.97, 5.85, 23.24], [-3.9, 11.7, 6.88], [-1.96, 9.74, 7.02], [-5.85, 5.85, 9.61], [3.89, 3.9, 9.55], [0.0, 0.0, 12.39], [-1.95, 9.75, 12.39], [-5.85, 5.85, 15.15], [0.0, 0.0, 15.15], [0.0, 0.0, 17.91], [-1.95, 9.75, 17.91], [-5.86, 5.86, 20.63], [-0.02, 0.07, 20.72], [-3.8, 7.75, 23.44], [-2.33, 9.79, 23.07], [-0.0, 3.9, 6.88], [-5.86, 9.74, 7.02], [1.95, 1.95, 9.61], [-0.01, 3.9, 9.55], [0.0, 3.9, 12.39], [1.95, 1.95, 12.39], [1.95, 1.95, 15.15], [0.0, 3.9, 15.15], [0.0, 3.9, 17.91], [1.95, 1.95, 17.91], [1.97, 1.97, 20.67], [0.04, 3.88, 20.84], [-7.76, 7.85, 23.48], [1.89, 1.97, 23.46], [-0.0, 7.8, 6.88], [1.95, 5.84, 7.02], [-1.95, 1.95, 9.61], [-0.01, 7.81, 9.55], [-3.9, 3.9, 12.39], [1.95, 5.85, 12.39], [-1.95, 1.95, 15.15], [-3.9, 3.9, 15.15], [-3.9, 3.9, 17.91], [1.95, 5.85, 17.91], [-1.94, 1.96, 20.72], [-3.91, 3.91, 20.72], [-0.11, 4.04, 23.58], [-2.03, 2.02, 23.3], [-4.22, 7.66, 49.07], [-6.35, 7.54, 49.16], [0.56, 5.75, 46.95], [0.72, 1.02, 47.53], [-3.25, 9.58, 47.79], [-3.59, 5.24, 48.17], [-1.21, 1.81, 46.63], [-5.24, 9.59, 46.5], [-1.54, 5.73, 46.54], [-5.32, 5.6, 46.37], [-5.29, 7.61, 45.26], [-1.38, 7.57, 45.16], [-1.36, 3.8, 45.26], [2.54, 3.74, 45.11], [-3.35, 7.68, 43.96], [-3.32, 3.62, 43.93], [-7.11, 7.66, 43.82], [0.49, 3.74, 43.79], [0.57, 5.68, 42.57], [0.58, 1.78, 42.58], [-3.32, 9.57, 42.58], [-3.33, 5.68, 42.58], [-1.38, 1.84, 41.36], [-5.29, 9.49, 41.32], [-1.3, 5.7, 41.22], [-5.33, 5.69, 41.18], [-5.28, 7.63, 39.96], [-1.37, 7.63, 39.97], [-1.37, 3.72, 39.97], [2.52, 3.73, 39.97], [-3.33, 7.69, 38.75], [-3.34, 3.64, 38.71], [-7.15, 7.65, 38.61], [0.52, 3.73, 38.57], [0.57, 5.68, 37.35], [0.58, 1.78, 37.36], [-3.32, 9.57, 37.36], [-3.33, 5.68, 37.36], [-1.38, 1.84, 36.14], [-5.29, 9.49, 36.1], [-1.3, 5.7, 36.0], [-5.33, 5.69, 35.96], [-5.28, 7.63, 34.74], [-1.37, 7.63, 34.74], [-1.37, 3.72, 34.74], [2.52, 3.73, 34.75], [-3.33, 7.69, 33.53], [-3.34, 3.64, 33.48], [-7.15, 7.65, 33.39], [0.52, 3.73, 33.35], [0.57, 5.68, 32.13], [0.58, 1.78, 32.13], [-3.32, 9.57, 32.13], [-3.33, 5.68, 32.14], [-1.37, 1.77, 30.93], [-5.31, 9.5, 30.85], [-1.29, 5.68, 30.79], [-5.34, 5.71, 30.75], [-5.37, 7.65, 29.46], [-1.35, 7.63, 29.52], [-1.39, 3.65, 29.57], [2.5, 3.71, 29.47], [-3.35, 7.7, 28.38], [-3.3, 3.73, 28.33], [-7.2, 7.69, 28.03], [0.46, 3.65, 28.06], [-0.12, 5.72, 27.52], [0.81, 1.72, 26.79], [-2.48, 9.51, 27.38], [-2.66, 5.75, 26.89], [-5.62, 9.93, 25.13], [-4.86, 5.73, 25.77]], "largest_force_eV_per_A": 0.078}, "notes_on_the_results": {"known_limit": "Our DFT code often warns that a k-mesh, which is shifted off Γ, lacks the crystal's symmetry. For 107 bulk crystals with that warning, the HSE06 gaps were within 0.1 eV of VASP's. Its effect on the slabs is untested. ", "warnings": ["Cu₂ZnSnS₄'s bare levels, and so the dipole, are those of its partly filled plane, and may be far from a real surface's. So may the line-up, where the crystals hardly bond.", "The crystals have begun to react or mix, and the values include that. These atoms have lost at least half of their shortest bonds to their own crystal, and are bonded to the other: 1 S of Cu₂ZnSnS₄ (from Zn to O)."]}, "run_times": ["structure search with the learned potential PET-MAD and D3 (128 atoms): 292 s on 16 vCPUs (AMD EPYC).", "r²SCAN+rVV10 potentials and edges of a bulk crystal in our DFT code, 2 runs (2 to 8 atoms): 4 to 14 s each on 16 vCPUs (AMD EPYC).", "HSE06 band edges of a bulk crystal in our DFT code, 2 runs (2 to 8 atoms): 5 to 19 s each on 16 vCPUs (AMD EPYC).", "r²SCAN+rVV10 relaxation of a slab in our DFT code, 5 runs (56 to 128 atoms): 35 to 1,358 s each on 16 vCPUs (AMD EPYC, Intel Xeon).", "r²SCAN+rVV10 single point of a slab in our DFT code, 5 runs (56 to 128 atoms): 23 to 229 s each on 16 vCPUs (AMD EPYC, Intel Xeon)."]}